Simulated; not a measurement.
{"material": "Imma Zn₂SnO₄(010) [spinel (110)] on F-43m BAs(110)", "family": "junctions of semiconductors and insulators", "design": {"substrate": "BAs", "film": "Zn2SnO4", "fit": 1}, "method": "One abrupt interface between two stoichiometric slabs in vacuum, at 0 K, with the film strained to the substrate. Indices are on the axes of each space group's standard setting. Each crystal was relaxed beforehand in r²SCAN+rVV10 in VASP. The learned potential PET-MAD ranked its faces and endings, and with D3 chose the arrangement, and but for magnetic metals and some other magnets set the film's thinning and inner displacements and each slab's far face, which DFT holds as they are. r²SCAN+rVV10 in our DFT code (PAW, 480 eV, dipole correction) relaxed up to 6 Å on each side of the interface, and the same atoms of each slab alone, for up to three pairs of endings. The values are those of the pair with the highest work of separation less the cost of its two cuts, which is the potential's less what the bare slabs gain in DFT. Band edges are those of the unstrained bulk crystals in HSE06, plus any spin–orbit shift from r²SCAN in VASP, lined up by the atoms' potentials in each slab's middle, and followed to the interface along any field there.", "check_against_measurements": {"summary": "The valence offsets were compared with published measurements on 103 pairs, whatever face was measured, and the conduction offsets on 40, many of them derived from measured gaps. They were 0.91 and 0.93 eV off (root mean square). Half of the valence offsets were within 0.38 eV, but 19 missed by over 1 eV, and the worst by 3.9 eV. Sorted afterwards, those with a face that is said to be made neutral by a partly filled plane, or with a warning of a field, did no better than predicting no change, and those with a gap of over 6 eV were about 1.2 eV off. The work and the dipole are unchecked. About a fifth of the library was added after this comparison: most of its magnets, ordered alloys and semimetals, every crystal of over 24 atoms, and those with Pr, Nd or a noble gas.", "properties": {"valence offset": {"bar": "missed, with a mean error in a change of 0.92 eV, against a bar of 0.35 and 1.76 for predicting no change", "least_change_taken_as_resolved": "0.95 eV"}, "conduction offset": {"bar": "missed, with a mean error in a change of 0.70 eV, against a bar of 0.35 and 1.42 for predicting no change", "least_change_taken_as_resolved": "0.95 eV"}}}, "known_limit": "Our DFT code often warns that a k-mesh, which is shifted off Γ, lacks the crystal's symmetry. For 107 bulk crystals with that warning, the HSE06 gaps were within 0.1 eV of VASP's. Its effect on the slabs is untested.", "warnings": ["Zn₂SnO₄ is a small ordered cell, which stands for a crystal whose mixed atoms are usually disordered. Its gap and band edges may differ from a random one's by a few tenths of an eV.", "Nothing tests how far the two crystals would react in time, or whether this interface could be grown. Other faces, endings or oxygen contents can give very different values."], "caution": "Some of these results are doubtful; see the notes after them.", "substrate": {"formula": "BAs", "space_group": "F-43m", "lattice_lengths_A": [4.78, 4.78, 4.78], "face": "(110)", "cells_in_the_ending": 1, "outer_planes_before_relaxing": "BAs, BAs at 1.7 Å", "on_the_relaxed_bare_face": "each element's outermost atom lies at a depth of 0.0 Å for As and 0.5 Å for B", "hse06_gap_eV": 1.75, "r2scan_rvv10_gap_without_spin_orbit_coupling_eV": 1.34, "spin_orbit_coupling_included": true, "bare_ionisation_energy_eV": 5.45, "bare_electron_affinity_eV": 3.69}, "film": {"formula": "Zn2SnO4", "space_group": "Imma", "lattice_lengths_A": [5.984, 6.236, 8.66], "face": "(010)", "cells_in_the_ending": 1, "outer_planes_before_relaxing": "Sn₂O₄, Zn₄O₄ at 1.7 Å", "on_the_relaxed_bare_face": "each element's outermost atom lies at a depth of 0.0 Å for O, 0.2 Å for Sn and 1.5 Å for Zn", "note": "The lattice lengths are the unstrained crystal's, and the bare levels the strained film's.", "hse06_gap_eV": 2.82, "r2scan_rvv10_gap_without_spin_orbit_coupling_eV": 1.53, "spin_orbit_coupling_included": true, "bare_ionisation_energy_eV": 7.06, "bare_electron_affinity_eV": 4.24}, "fit": "1 cell of Zn₂SnO₄(010) on 3 of BAs(110), with [100] along [1-1-2], in 48.5 Å² and 196 atoms; the film is strained by −2.2% and −4.4% in the plane and +2.9% along its normal", "values": {"valence_offset_eV": -2.58, "conduction_offset_eV": -1.52, "work_of_separation_J_per_m2": 2.69, "shortest_distance_across_A": 1.4, "interface_dipole_eV": -0.97, "alignment": "staggered (type II), with the lower conduction edge in Zn₂SnO₄ and the higher valence edge in BAs"}, "standard_errors": {"valence_offset_eV": 0.2, "conduction_offset_eV": 0.2, "interface_dipole_eV": 0.2}, "definitions": {"valence_offset_eV": "The film's valence edge less the substrate's.", "conduction_offset_eV": "The film's conduction edge less the substrate's.", "work_of_separation_J_per_m2": "The energy to part the interface into two relaxed slabs, with the film still strained.", "shortest_distance_across_A": "The shortest distance between an atom of the substrate and one of the film.", "interface_dipole_eV": "How far joining raises the film's levels against the substrate's, from where a common vacuum level puts them.", "standard_errors": "Rough allowances for tied endings, a field in a slab, charge in r²SCAN's bands or a semimetal's gap on the k-mesh. They aren't statistical, and leave out the method's own error."}, "search": ["the learned potential PET-MAD, with D3's dispersion, relaxed 32 placings of 2 pairs of endings, and has a work of separation of 2.75 J/m² for this one", "BAs ends, before relaxing and in one cell of its face, in BAs, BAs at 1.7 Å", "Zn₂SnO₄ ends, before relaxing and in one cell of its face, in Sn₂O₄, Zn₄O₄ at 1.7 Å", "Zn₂SnO₄'s indices are on its ordered cell's axes, and its (010) is the (110) face of its parent spinel"], "other_endings": ["in the same DFT with Zn₂SnO₄ ending in Zn₄O₄, Sn₂O₄ at 1.6 Å, which ranks 1.26 J/m² behind: valence offset −2.76 eV, conduction offset −1.70 eV, dipole −1.13 eV and work of separation 1.43 J/m², with a bare ionisation energy of 7.08 eV for Zn₂SnO₄ and O–B nearest across (its joined cell's furthest atom, of O, moved 1.32 Å; less sure, for a field in a slab, charge in r²SCAN's own bands and a rearranged joined cell)"], "bonding": "shortest distance across 1.40 Å (O–B, the film's atom first); contacts within 1.17 times their covalent radii and 0.7 Å of both atoms' shortest: O–B 4.1 per nm² at 1.40–1.45 Å, O–As 2.1 per nm² at 1.87 Å, Sn–B 2.1 per nm² at 2.32 Å, Sn–As 4.1 per nm² at 2.57–2.91 Å", "structure": {"cell_A": [[3.38, 4.78, 0.0], [-6.761, 4.78, 0.0], [0.0, 0.0, 61.44]], "symbols": "B As B As B As B As B As B As B As B As B As B As B As B As B As B As B As B As B As B As B As B As B As B As B As B As B As B As B As B As B As B As B As B As B As B As B As B As B As B As B As B As B As B As Zn Zn Zn Zn O O O O O O Sn Sn O O Zn Zn Zn Zn O O O O O O Sn Sn O O Zn Zn Zn Zn O O O O O O Sn Sn O O Zn Zn Zn Zn O O O O O O Sn Sn O O Zn Zn Zn Zn O O O O O O Sn Sn O O Zn Zn Zn Zn O O O O O O Sn Sn O O Zn Zn Zn Zn O O O O O O Sn Sn O O Zn Zn Zn Zn O O O O O O Sn Sn O O", "substrate_atoms": 84, "positions_from_the_learned_potential_A": [[-1.69, 6.9, 7.31], [-3.38, 5.9, 6.78], [-3.38, 9.56, 8.61], [-5.07, 3.61, 8.63], [-1.69, 7.16, 10.33], [-3.38, 5.97, 10.31], [-3.38, 4.78, 12.0], [-1.69, 8.37, 12.0], [-1.69, 7.17, 13.69], [-3.38, 5.98, 13.69], [-3.38, 4.78, 15.38], [-5.07, 3.59, 15.38], [-1.69, 7.17, 17.07], [-3.38, 5.98, 17.07], [-3.38, 9.56, 18.76], [-5.07, 3.59, 18.76], [-1.69, 7.17, 20.45], [-3.38, 5.98, 20.45], [-3.38, 4.78, 22.14], [-5.07, 3.59, 22.14], [-1.69, 7.17, 23.83], [-3.38, 5.98, 23.83], [-3.37, 4.78, 25.55], [-5.07, 3.59, 25.54], [-1.69, 7.15, 27.24], [-3.37, 5.97, 27.25], [-3.39, 4.84, 29.05], [-5.04, 3.61, 28.89], [-5.07, 6.9, 7.31], [-0.0, 1.12, 6.78], [-0.0, 4.78, 8.61], [1.69, 3.61, 8.63], [-5.07, 7.16, 10.33], [0.0, 1.19, 10.31], [0.0, 0.0, 12.0], [1.69, 3.59, 12.0], [1.69, 2.39, 13.69], [0.0, 1.2, 13.69], [0.0, 0.0, 15.38], [1.69, 3.59, 15.38], [-5.07, 7.17, 17.07], [0.0, 1.2, 17.07], [-0.0, 4.78, 18.76], [1.69, 3.59, 18.76], [1.69, 2.39, 20.45], [0.0, 1.2, 20.45], [0.0, 0.0, 22.14], [1.69, 3.59, 22.14], [-5.07, 7.17, 23.83], [-0.0, 1.2, 23.83], [3.37, 4.78, 25.52], [1.69, 3.59, 25.47], [-5.05, 7.14, 27.1], [0.01, 1.19, 27.2], [3.33, 4.81, 29.01], [1.68, 3.57, 28.69], [-1.69, 2.12, 7.31], [-0.0, 5.9, 6.78], [-3.38, 4.78, 8.61], [-1.69, 3.61, 8.63], [-1.69, 2.38, 10.33], [0.0, 5.97, 10.31], [0.0, 4.78, 12.0], [-1.69, 3.59, 12.0], [-1.69, 2.39, 13.69], [0.0, 5.98, 13.69], [0.0, 4.78, 15.38], [-1.69, 3.59, 15.38], [-1.69, 2.39, 17.07], [0.0, 5.98, 17.07], [-3.38, 4.78, 18.76], [-1.69, 3.59, 18.76], [-1.69, 2.39, 20.45], [0.0, 5.98, 20.45], [0.0, 4.78, 22.14], [-1.69, 3.59, 22.14], [-1.69, 2.39, 23.83], [-0.0, 5.98, 23.83], [-0.0, 4.78, 25.5], [-1.69, 3.58, 25.53], [-1.69, 2.42, 27.24], [-0.0, 5.98, 27.18], [-0.01, 4.72, 28.79], [-1.72, 3.57, 28.98], [1.12, 4.09, 54.48], [-0.57, 1.7, 54.48], [-2.04, 4.53, 54.22], [-2.48, 8.43, 54.22], [-4.14, 7.71, 54.65], [-0.38, 5.25, 54.65], [-5.73, 5.45, 54.65], [-2.17, 2.72, 54.66], [1.92, 5.31, 53.08], [0.32, 2.86, 53.09], [0.27, 6.48, 53.16], [-4.79, 6.47, 53.16], [-1.37, 7.64, 52.94], [-3.16, 5.32, 52.94], [-3.95, 4.09, 51.43], [-2.26, 6.48, 51.43], [2.72, 4.75, 51.42], [-0.48, 3.43, 51.42], [-2.35, 2.81, 51.48], [-5.55, 5.37, 51.48], [-0.52, 5.39, 51.48], [-4.0, 7.56, 51.48], [-3.15, 5.32, 49.97], [-1.37, 7.64, 49.97], [-4.8, 6.48, 49.88], [0.28, 6.48, 49.88], [0.33, 2.86, 49.76], [1.91, 5.32, 49.76], [1.12, 4.09, 48.27], [-0.57, 1.7, 48.27], [-2.39, 4.78, 48.27], [-2.13, 8.18, 48.27], [-4.01, 7.58, 48.27], [-0.51, 5.38, 48.27], [-5.57, 5.37, 48.27], [-2.33, 2.8, 48.27], [1.91, 5.32, 46.78], [0.33, 2.86, 46.78], [0.27, 6.48, 46.67], [-4.8, 6.48, 46.67], [-1.36, 7.64, 46.55], [-3.16, 5.32, 46.55], [-3.95, 4.09, 45.06], [-2.26, 6.48, 45.06], [2.68, 4.78, 45.06], [-0.44, 3.4, 45.06], [-2.32, 2.8, 45.06], [-5.58, 5.38, 45.06], [-0.5, 5.37, 45.06], [-4.02, 7.59, 45.06], [-3.16, 5.32, 43.57], [-1.36, 7.64, 43.57], [-4.8, 6.48, 43.46], [0.28, 6.48, 43.46], [0.33, 2.86, 43.34], [1.91, 5.32, 43.34], [1.12, 4.09, 41.85], [-0.57, 1.7, 41.85], [-2.39, 4.78, 41.85], [-2.13, 8.18, 41.85], [-4.01, 7.58, 41.85], [-0.51, 5.38, 41.85], [-5.57, 5.37, 41.85], [-2.33, 2.8, 41.85], [1.91, 5.32, 40.36], [0.33, 2.86, 40.36], [0.27, 6.48, 40.25], [-4.8, 6.48, 40.25], [-1.36, 7.64, 40.13], [-3.16, 5.32, 40.13], [-3.95, 4.09, 38.65], [-2.26, 6.48, 38.65], [2.68, 4.78, 38.65], [-0.44, 3.4, 38.64], [-2.32, 2.8, 38.65], [-5.58, 5.38, 38.65], [-0.5, 5.37, 38.65], [-4.02, 7.59, 38.65], [-3.16, 5.32, 37.16], [-1.36, 7.64, 37.16], [-4.8, 6.48, 37.04], [0.28, 6.48, 37.04], [0.33, 2.86, 36.93], [1.91, 5.32, 36.93], [1.12, 4.09, 35.45], [-0.58, 1.68, 35.46], [-2.39, 4.78, 35.45], [-2.12, 8.17, 35.44], [-3.99, 7.55, 35.43], [-0.53, 5.41, 35.41], [-5.57, 5.35, 35.46], [-2.33, 2.82, 35.43], [1.87, 5.34, 33.95], [0.34, 2.82, 34.03], [0.26, 6.54, 33.83], [-4.77, 6.42, 33.88], [-1.36, 7.73, 33.67], [-3.14, 5.23, 33.66], [-3.97, 4.1, 32.1], [-2.27, 6.52, 32.22], [2.67, 4.64, 32.3], [-0.57, 3.56, 32.48], [-2.3, 2.7, 32.12], [-5.61, 5.42, 32.27], [-0.68, 5.52, 32.26], [-3.9, 7.45, 32.28], [-3.55, 5.47, 30.33], [-1.3, 7.55, 30.5], [-5.21, 6.79, 30.72], [0.44, 6.15, 30.54], [0.97, 3.94, 31.36], [-0.19, 0.83, 30.15]], "relaxed_positions_A": [[-1.69, 6.9, 7.31], [-3.38, 5.9, 6.78], [-3.38, 9.56, 8.61], [-5.07, 3.61, 8.63], [-1.69, 7.16, 10.33], [-3.38, 5.97, 10.31], [-3.38, 4.78, 12.0], [-1.69, 8.37, 12.0], [-1.69, 7.17, 13.69], [-3.38, 5.98, 13.69], [-3.38, 4.78, 15.38], [-5.07, 3.59, 15.38], [-1.69, 7.17, 17.07], [-3.38, 5.98, 17.07], [-3.38, 9.56, 18.76], [-5.07, 3.59, 18.76], [-1.69, 7.17, 20.45], [-3.38, 5.98, 20.45], [-3.38, 4.78, 22.14], [-5.07, 3.59, 22.14], [-1.69, 7.17, 23.83], [-3.38, 5.98, 23.83], [-3.37, 4.78, 25.55], [-5.07, 3.59, 25.55], [-1.7, 7.15, 27.25], [-3.38, 5.97, 27.26], [-3.4, 4.85, 29.07], [-5.05, 3.62, 28.91], [-5.07, 6.9, 7.31], [-0.0, 1.12, 6.78], [-0.0, 4.78, 8.61], [1.69, 3.61, 8.63], [-5.07, 7.16, 10.33], [0.0, 1.19, 10.31], [0.0, 0.0, 12.0], [1.69, 3.59, 12.0], [1.69, 2.39, 13.69], [0.0, 1.2, 13.69], [0.0, 0.0, 15.38], [1.69, 3.59, 15.38], [-5.07, 7.17, 17.07], [0.0, 1.2, 17.07], [0.0, 4.78, 18.76], [1.69, 3.59, 18.76], [1.69, 2.39, 20.45], [0.0, 1.2, 20.45], [0.0, 0.0, 22.14], [1.69, 3.59, 22.14], [-5.07, 7.17, 23.83], [0.0, 1.2, 23.83], [3.37, 4.78, 25.52], [1.69, 3.59, 25.48], [-5.06, 7.15, 27.1], [-0.0, 1.19, 27.21], [3.33, 4.82, 29.05], [1.69, 3.56, 28.73], [-1.69, 2.12, 7.31], [-0.0, 5.9, 6.78], [-3.38, 4.78, 8.61], [-1.69, 3.61, 8.63], [-1.69, 2.38, 10.33], [0.0, 5.97, 10.31], [0.0, 4.78, 12.0], [-1.69, 3.59, 12.0], [-1.69, 2.39, 13.69], [0.0, 5.98, 13.69], [0.0, 4.78, 15.38], [-1.69, 3.59, 15.38], [-1.69, 2.39, 17.07], [0.0, 5.98, 17.07], [-3.38, 4.78, 18.76], [-1.69, 3.59, 18.76], [-1.69, 2.39, 20.45], [0.0, 5.98, 20.45], [0.0, 4.78, 22.14], [-1.69, 3.59, 22.14], [-1.69, 2.39, 23.83], [0.0, 5.98, 23.83], [-0.0, 4.78, 25.5], [-1.69, 3.58, 25.53], [-1.69, 2.43, 27.24], [-0.0, 5.97, 27.19], [0.01, 4.73, 28.83], [-1.72, 3.58, 29.01], [1.13, 4.08, 54.52], [-0.56, 1.69, 54.52], [-2.03, 4.52, 54.26], [-2.47, 8.42, 54.26], [-4.13, 7.7, 54.69], [-0.37, 5.24, 54.69], [-5.72, 5.45, 54.69], [-2.15, 2.71, 54.69], [1.93, 5.31, 53.12], [0.33, 2.86, 53.12], [0.28, 6.48, 53.19], [-4.77, 6.47, 53.19], [-1.35, 7.63, 52.98], [-3.14, 5.31, 52.98], [-3.94, 4.08, 51.47], [-2.25, 6.47, 51.47], [2.73, 4.74, 51.45], [-0.47, 3.42, 51.45], [-2.34, 2.8, 51.52], [-5.54, 5.36, 51.52], [-0.5, 5.39, 51.52], [-3.99, 7.55, 51.52], [-3.14, 5.31, 50.0], [-1.35, 7.63, 50.0], [-4.78, 6.47, 49.91], [0.29, 6.47, 49.91], [0.34, 2.85, 49.8], [1.93, 5.31, 49.8], [1.13, 4.08, 48.31], [-0.56, 1.69, 48.31], [-2.37, 4.77, 48.31], [-2.12, 8.17, 48.31], [-4.0, 7.57, 48.31], [-0.5, 5.37, 48.31], [-5.56, 5.37, 48.31], [-2.32, 2.8, 48.31], [1.93, 5.31, 46.82], [0.34, 2.85, 46.82], [0.29, 6.47, 46.7], [-4.78, 6.47, 46.7], [-1.35, 7.63, 46.59], [-3.14, 5.31, 46.59], [-3.94, 4.08, 45.1], [-2.25, 6.47, 45.1], [2.7, 4.77, 45.1], [-0.43, 3.39, 45.1], [-2.31, 2.79, 45.1], [-5.57, 5.37, 45.1], [-0.49, 5.37, 45.1], [-4.01, 7.58, 45.1], [-3.14, 5.31, 43.61], [-1.35, 7.63, 43.61], [-4.78, 6.47, 43.5], [0.29, 6.47, 43.49], [0.34, 2.85, 43.38], [1.93, 5.31, 43.38], [1.13, 4.08, 41.89], [-0.56, 1.69, 41.89], [-2.37, 4.77, 41.89], [-2.12, 8.17, 41.89], [-4.0, 7.57, 41.89], [-0.5, 5.37, 41.89], [-5.56, 5.37, 41.89], [-2.32, 2.8, 41.89], [1.93, 5.31, 40.4], [0.34, 2.85, 40.4], [0.29, 6.47, 40.29], [-4.78, 6.47, 40.29], [-1.35, 7.63, 40.17], [-3.14, 5.31, 40.17], [-3.94, 4.08, 38.68], [-2.25, 6.47, 38.68], [2.7, 4.77, 38.68], [-0.43, 3.39, 38.68], [-2.31, 2.79, 38.68], [-5.57, 5.37, 38.68], [-0.49, 5.37, 38.68], [-4.01, 7.58, 38.68], [-3.14, 5.31, 37.19], [-1.35, 7.63, 37.19], [-4.78, 6.47, 37.08], [0.29, 6.47, 37.08], [0.34, 2.85, 36.96], [1.93, 5.31, 36.96], [1.13, 4.09, 35.47], [-0.56, 1.67, 35.48], [-2.37, 4.77, 35.47], [-2.11, 8.17, 35.47], [-3.97, 7.55, 35.47], [-0.51, 5.41, 35.46], [-5.55, 5.34, 35.5], [-2.32, 2.81, 35.48], [1.88, 5.34, 33.98], [0.36, 2.81, 34.08], [0.26, 6.54, 33.86], [-4.75, 6.41, 33.91], [-1.36, 7.72, 33.71], [-3.13, 5.22, 33.7], [-3.98, 4.09, 32.13], [-2.26, 6.49, 32.2], [2.66, 4.61, 32.32], [-0.57, 3.57, 32.54], [-2.3, 2.73, 32.18], [-5.61, 5.4, 32.32], [-0.64, 5.53, 32.29], [-3.87, 7.43, 32.33], [-3.54, 5.49, 30.36], [-1.29, 7.55, 30.54], [-5.22, 6.77, 30.77], [0.47, 6.21, 30.56], [0.96, 3.86, 31.42], [-0.21, 0.85, 30.18]], "largest_force_eV_per_A": 0.052}, "notes_on_the_results": {"warnings": ["In r²SCAN's narrower gaps the two crystals' bands overlap, so charge that passes between them may make the offsets too small.", "The joined cell has rearranged, moving an atom of O in Zn₂SnO₄ by 1.5 Å, and another search could end elsewhere."]}, "run_times": ["structure search with the learned potential PET-MAD and D3 (196 atoms): 899 s on 16 vCPUs (AMD EPYC).", "r²SCAN+rVV10 potentials and edges of a bulk crystal in our DFT code, 2 runs (2 to 14 atoms): 4 to 10 s each on 16 vCPUs (AMD EPYC).", "HSE06 band edges of a bulk crystal in our DFT code, 2 runs (2 to 14 atoms): 8 to 15 s each on 16 vCPUs (AMD EPYC, Intel Xeon).", "r²SCAN+rVV10 relaxation of a slab in our DFT code, 5 runs (84 to 196 atoms): 128 to 815 s each on 16 vCPUs (AMD EPYC, Intel Xeon).", "r²SCAN+rVV10 single point of a slab in our DFT code, 5 runs (84 to 196 atoms): 121 to 440 s each on 16 vCPUs (Intel Xeon)."]}